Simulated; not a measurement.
{"series": "added Cl (2 for each (1×1) cell), on bare (100) faces of the class: metallic nitride", "what_changes": "the material, and with it the slab's cell and thickness", "about": "These values are gathered from the members' own records, and the series may have further members that aren't given here. A pair of members is compared in the methods that have both. The methods disagree on it if two put it in opposite orders, each by more than any stated margin, and it's otherwise too close to tell if one is within that margin. Signs are counted likewise. A percentage is null where the mean size is within the margin. Agreement between methods doesn't show that they're right.", "quantities": [{"quantity": "the mean energy of 1/2 Cl₂(g) → Cl(surface), in eV", "methods_and_checks": [{"for": ["bare HfN(100), at 19.6 per nm²", "bare NbN(100), at 20.6 per nm²", "bare ZrN(100), at 19.1 per nm²"], "about": "r²SCAN+rVV10, on the lowest structures that a search on learned potentials and DFT's relaxations found. A mean or a change counts from the starting surface. RPBE and rev-vdW-DF2 are single points on the r²SCAN+rVV10 structures and lattice, and of those only rev-vdW-DF2 has dispersion. The cell keeps the untreated lattice, so a modified layer can be strained. Energies have no zero-point, thermal or spin–orbit terms, and none is a barrier. These values haven't been checked against measurements."}, {"for": ["bare cubic TaN(100), at 20.8 per nm²"], "about": "r²SCAN+rVV10, on the lowest structures that a search on learned potentials and DFT's relaxations found. A mean or a change counts from the starting surface. RPBE and rev-vdW-DF2 are single points on the r²SCAN+rVV10 structures and lattice, and of those only rev-vdW-DF2 has dispersion. The cell keeps the untreated lattice, so a modified layer can be strained. Energies have no zero-point, thermal or spin–orbit terms, and none is a barrier. These values haven't been checked against measurements. "}], "members": [{"member": "bare HfN(100), at 19.6 per nm²", "note": "Back bonds broken in the cell: 16. Added atoms that lie beneath a neighbour: 8. Atoms other than H, N, O, S and halogens that lie over 1.2 Å from the starting places that they best match: 8 Hf (up to 5.4 Å; 8 lifted by over 1.5 Å, and at most 5.4). With so many moved, another matching of the atoms could give far fewer broken and new bonds. The added atoms have parted a group of 32 of its own atoms from the rest, so which atom came from where is unsure. Its own record lists a doubt.", "r²SCAN+rVV10": -2.64, "RPBE": -2.01, "rev-vdW-DF2": -2.31}, {"member": "bare NbN(100), at 20.6 per nm²", "note": "Back bonds broken in the cell: 20. Added atoms that lie beneath a neighbour: 8. Atoms other than H, N, O, S and halogens that lie over 1.2 Å from the starting places that they best match: 8 Nb (up to 7.3 Å; 8 lifted by over 1.5 Å, and at most 6.9). With so many moved, another matching of the atoms could give far fewer broken and new bonds. The added atoms have parted a group of 32 of its own atoms from the rest, so which atom came from where is unsure. Its own record lists a doubt.", "r²SCAN+rVV10": -2.01, "RPBE": -1.43, "rev-vdW-DF2": -1.78}, {"member": "bare ZrN(100), at 19.1 per nm²", "note": "Back bonds broken in the cell: 32. Added atoms that lie beneath a neighbour: 8. Atoms other than H, N, O, S and halogens that lie over 1.2 Å from the starting places that they best match: 16 Zr (up to 3.3 Å; 16 lifted by over 1.5 Å, and at most 2.9). With so many moved, another matching of the atoms could give far fewer broken and new bonds. The added atoms have parted a group of 32 of its own atoms from the rest, so which atom came from where is unsure. Its own record lists a doubt.", "r²SCAN+rVV10": -2.5, "RPBE": -1.74, "rev-vdW-DF2": -2.12}, {"member": "bare cubic TaN(100), at 20.8 per nm²", "note": "Back bonds broken in the cell: 20. Added atoms that lie beneath a neighbour: 8. Atoms other than H, N, O, S and halogens that lie over 1.2 Å from the starting places that they best match: 8 Ta (up to 7.4 Å; 8 lifted by over 1.5 Å, and at most 7.1). With so many moved, another matching of the atoms could give far fewer broken and new bonds. The added atoms have parted a group of 32 of its own atoms from the rest, so which atom came from where is unsure. Its own record lists a doubt.", "r²SCAN+rVV10": -2.36, "RPBE": -1.79, "rev-vdW-DF2": -2.12}], "agreement": {"margin": 0.03, "all methods": {"on_each_member's_sign": {"agree": 4, "disagree": 0}, "on_each_pair's_order": {"agree": 5, "disagree": 1}}, "RPBE against r²SCAN+rVV10": {"on_each_member's_sign": {"agree": 4, "disagree": 0}, "on_each_pair's_order": {"agree": 5, "disagree": 1}, "mean_difference": 0.635, "mean_absolute_difference_as_percent_of_the_mean_size": 26.7, "mean_absolute_difference_in_changes_between_members_as_percent_of_their_mean_size": 30.5}, "rev-vdW-DF2 against r²SCAN+rVV10": {"on_each_member's_sign": {"agree": 4, "disagree": 0}, "on_each_pair's_order": {"agree": 5, "disagree": 0, "too_close_to_tell": 1}, "mean_difference": 0.295, "mean_absolute_difference_as_percent_of_the_mean_size": 12.4, "mean_absolute_difference_in_changes_between_members_as_percent_of_their_mean_size": 26.6}}}, {"quantity": "the change of the work function, in eV", "methods_and_checks": [{"for": ["bare HfN(100), at 19.6 per nm²", "bare NbN(100), at 20.6 per nm²", "bare ZrN(100), at 19.1 per nm²"], "about": "r²SCAN+rVV10, on the lowest structures that a search on learned potentials and DFT's relaxations found. A mean or a change counts from the starting surface. RPBE and rev-vdW-DF2 are single points on the r²SCAN+rVV10 structures and lattice, and of those only rev-vdW-DF2 has dispersion. The cell keeps the untreated lattice, so a modified layer can be strained. Energies have no zero-point, thermal or spin–orbit terms, and none is a barrier. These values haven't been checked against measurements. A rebuilt layer's shift of levels depends on the structure that its search ended in, which all the methods share. In 76 such layers a second search moved it by a mean 22% (0.24 eV) in r²SCAN+rVV10, and by up to 2 eV, with a change of sign. It moved 78 plain overlayers' shifts by a mean 4%, and seven of those by 0.05 to 0.5 eV."}, {"for": ["bare cubic TaN(100), at 20.8 per nm²"], "about": "r²SCAN+rVV10, on the lowest structures that a search on learned potentials and DFT's relaxations found. A mean or a change counts from the starting surface. RPBE and rev-vdW-DF2 are single points on the r²SCAN+rVV10 structures and lattice, and of those only rev-vdW-DF2 has dispersion. The cell keeps the untreated lattice, so a modified layer can be strained. Energies have no zero-point, thermal or spin–orbit terms, and none is a barrier. These values haven't been checked against measurements. A rebuilt layer's shift of levels depends on the structure that its search ended in, which all the methods share. In 76 such layers a second search moved it by a mean 22% (0.24 eV) in r²SCAN+rVV10, and by up to 2 eV, with a change of sign. It moved 78 plain overlayers' shifts by a mean 4%, and seven of those by 0.05 to 0.5 eV."}], "members": [{"member": "bare HfN(100), at 19.6 per nm²", "note": "Its own record lists a doubt.", "r²SCAN+rVV10": 3.34, "RPBE": 3.36, "rev-vdW-DF2": 3.04}, {"member": "bare NbN(100), at 20.6 per nm²", "note": "Its own record lists a doubt.", "r²SCAN+rVV10": 2.61, "RPBE": 2.52, "rev-vdW-DF2": 2.24}, {"member": "bare ZrN(100), at 19.1 per nm²", "note": "Its own record lists a doubt.", "r²SCAN+rVV10": 2.14, "RPBE": 2.19, "rev-vdW-DF2": 1.91}, {"member": "bare cubic TaN(100), at 20.8 per nm²", "note": "Its own record lists a doubt.", "r²SCAN+rVV10": 2.9, "RPBE": 2.82, "rev-vdW-DF2": 2.53}], "agreement": {"margin": 0.03, "all methods": {"on_each_member's_sign": {"agree": 4, "disagree": 0}, "on_each_pair's_order": {"agree": 6, "disagree": 0}}, "RPBE against r²SCAN+rVV10": {"on_each_member's_sign": {"agree": 4, "disagree": 0}, "on_each_pair's_order": {"agree": 6, "disagree": 0}, "mean_difference": -0.025, "mean_absolute_difference_as_percent_of_the_mean_size": 2.2, "mean_absolute_difference_in_changes_between_members_as_percent_of_their_mean_size": 13.4}, "rev-vdW-DF2 against r²SCAN+rVV10": {"on_each_member's_sign": {"agree": 4, "disagree": 0}, "on_each_pair's_order": {"agree": 6, "disagree": 0}, "mean_difference": -0.317, "mean_absolute_difference_as_percent_of_the_mean_size": 11.6, "mean_absolute_difference_in_changes_between_members_as_percent_of_their_mean_size": 12.6}}}]}